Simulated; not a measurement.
{"material": "Fddd TiGe₂(111) on P-4m2 AlInAs₂(100) [zincblende (110)]", "family": "metals on semiconductors and insulators", "design": {"substrate": "AlInAs2", "film": "TiGe2", "fit": 1}, "method": "One abrupt interface between two stoichiometric slabs in vacuum, at 0 K, with the film strained to the substrate. Indices are on the axes of each space group's standard setting. Each crystal was relaxed beforehand in r²SCAN+rVV10 in VASP. The learned potential PET-MAD ranked its faces and endings, and with D3 chose the arrangement, and but for magnetic metals and some other magnets set the film's thinning and inner displacements and each slab's far face, which DFT holds as they are. r²SCAN+rVV10 in our DFT code (PAW, 480 eV, dipole correction) relaxed up to 6 Å on each side of the interface, and the same atoms of each slab alone, for up to three pairs of endings. The values are those of the pair with the highest work of separation less the cost of its two cuts, which is the potential's less what the bare slabs gain in DFT. Band edges are those of the unstrained bulk crystals in HSE06, plus any spin–orbit shift from r²SCAN in VASP, lined up by the atoms' potentials in each slab's middle, and followed to the interface along any field there.", "check_against_measurements": {"summary": "The barriers were compared with published measurements on 249 pairs, whatever face was measured and with a pair's two barriers related by its measured gap, and were 0.45 eV off for electrons and 0.53 for holes (root mean square), with the largest misses on wide gaps. Their differences between two substrates under one metal beat predicting none, though for electrons only narrowly without the gaps of over 5 eV, but those between two metals on one substrate didn't: they were 0.44 eV off against 0.38, though 70% of those measured at 0.2 eV or more had the right sign. The works were compared with those of 62 pairs, mostly from liquid drops on ceramics or glass and then raised by 28% (the median by which the solid metals' calculated surface energies exceed their liquids' measured surface tensions), and were 0.76 J/m² too high on average, most of all on nitrides, SiC and diamond, and their differences were worse than predicting none (1.04 against 0.54 J/m²). The dipole is unchecked. Where two metals' barriers were calculated to differ by 0.65 eV or more, the measured difference was typically a third of that, so a ranking of metals is the calculation's, and may not hold in real contacts. The 25 electron barriers that were calculated at 0.6 eV or less, with 1.5 eV or more for holes, were 0.5 eV too low on average. About a fifth of the library was added after this comparison: most of its magnets, ordered alloys and semimetals, every crystal of over 24 atoms, and those with Pr, Nd or a noble gas. Eleven electron barriers with those metals, seven of them Cr's, were then 0.77 eV off, or 0.43 without Cr on BN, which was 2.2 eV too low. Three more were stopped unfinished.", "properties": {"electron barrier": {"bar": "missed, with an error in a change of substrate of 0.63 eV, against a bar of 0.40 and 1.31 for predicting no change", "least_change_taken_as_resolved": "0.65 eV"}, "hole barrier": {"bar": "missed, with an error in a change of substrate of 0.80 eV, against a bar of 0.40 and 1.71 for predicting no change", "least_change_taken_as_resolved": "0.8 eV"}}, "failed": {"a barrier's change between two metals on one substrate": "an error of 0.44 eV, against a bar of 0.40 and 0.38 for predicting no change", "work of separation": "an error in a change of 1.04 J/m², against a bar of 0.45 and 0.54 for predicting no change"}}, "known_limit": "Against measurements of liquid metals on crystals with a gap, this method's works of separation did worse than predicting no change. They are those of ideal, clean faces, and can be many times the measured ones, above all on diamond, SiC and nitrides.", "warnings": ["Under this face, AlInAs₂'s ordered cell has planes with unlike shares of In and Al, where a random alloy's are alike. So its bare levels and the values belong to this ordering and ending, and needn't be the alloy's.", "AlInAs₂ is a small ordered cell, which stands for a crystal whose mixed atoms are usually disordered. Its gap and band edges may differ from a random one's by a few tenths of an eV.", "Nothing tests how far the two crystals would react in time, or whether this interface could be grown. Other faces, endings or oxygen contents can give very different values."], "substrate": {"formula": "AlInAs2", "space_group": "P-4m2", "lattice_lengths_A": [4.14, 4.14, 5.898], "face": "(100)", "cells_in_the_ending": 1, "outer_planes_before_relaxing": "AlAs, InAs at 2.1 Å", "on_the_relaxed_bare_face": "each element's outermost atom lies at a depth of 0.0 Å for As, 0.8 Å for Al and 2.2 Å for In", "hse06_gap_eV": 1.4, "r2scan_rvv10_gap_without_spin_orbit_coupling_eV": 1.22, "spin_orbit_coupling_included": true, "bare_ionisation_energy_eV": 5.45, "bare_electron_affinity_eV": 4.05}, "film": {"formula": "TiGe2", "space_group": "Fddd", "lattice_lengths_A": [5.016, 8.589, 8.74], "face": "(111)", "cells_in_the_ending": 1, "outer_planes_before_relaxing": "Ge, Ge at 1.0 Å, Ti at 1.3 Å, Ti at 2.3 Å", "on_the_relaxed_bare_face": "each element's outermost atom lies at a depth of 0.0 Å for Ge and 1.1 Å for Ti", "note": "The lattice lengths are the unstrained crystal's, and the bare levels the strained film's.", "bare_work_function_eV": 4.46}, "fit": "2 cells of TiGe₂(111) on 2 of AlInAs₂(100), with [01-1] along [001], in 48.8 Å² and 84 atoms; the film is strained by +4.6% and −3.8% in the plane and +0.7% along its normal", "values": {"electron_barrier_eV": 0.48, "hole_barrier_eV": 0.91, "work_of_separation_J_per_m2": 0.93, "shortest_distance_across_A": 2.41, "interface_dipole_eV": -0.07}, "standard_errors": {}, "definitions": {"electron_barrier_eV": "The substrate's conduction edge less the Fermi level.", "hole_barrier_eV": "The Fermi level less the substrate's valence edge.", "work_of_separation_J_per_m2": "The energy to part the interface into two relaxed slabs, with the film still strained.", "shortest_distance_across_A": "The shortest distance between an atom of the substrate and one of the film.", "interface_dipole_eV": "How far joining raises the film's levels against the substrate's, from where a common vacuum level puts them."}, "search": ["the learned potential PET-MAD, with D3's dispersion, relaxed 32 placings of 2 pairs of endings, and has a work of separation of 0.96 J/m² for this one", "AlInAs₂ ends, before relaxing and in one cell of its face, in AlAs, InAs at 2.1 Å", "TiGe₂ ends, before relaxing and in one cell of its face, in Ge, Ge at 1.0 Å, Ti at 1.3 Å, Ti at 2.3 Å", "AlInAs₂'s indices are on its ordered cell's axes, and its (100) is the (110) face of its parent zincblende"], "other_endings": ["in the same DFT with AlInAs₂ ending in InAs, AlAs at 2.1 Å, which ranks 0.09 J/m² behind: electron barrier 0.63 eV, hole barrier 0.77 eV, dipole −0.10 eV and work of separation 0.84 J/m², with a bare ionisation energy of 5.33 eV for AlInAs₂ and Ge–As nearest across (its joined cell's furthest atom, of Ge, moved 1.12 Å)"], "bonding": "shortest distance across 2.41 Å (Ge–As, the film's atom first); contacts within 1.17 times their covalent radii and 0.7 Å of both atoms' shortest: Ge–As 2.0 per nm² at 2.41 Å, Ge–Al 4.1 per nm² at 2.49–2.53 Å, Ti–As 2.0 per nm² at 2.87 Å, Ti–Al 2.0 per nm² at 3.07 Å", "structure": {"cell_A": [[0.0, 5.898, 0.0], [-8.28, 0.0, 0.0], [0.0, 0.0, 50.4]], "symbols": "In As Al As In As Al As In As Al As In As Al As In As Al As In As Al As In As Al As In As Al As In As Al As In As Al As In As Al As In As Al As Ge Ge Ti Ti Ge Ge Ge Ge Ti Ti Ge Ge Ge Ge Ti Ti Ge Ge Ge Ge Ti Ti Ge Ge Ge Ge Ti Ti Ge Ge Ge Ge Ti Ti Ge Ge", "substrate_atoms": 48, "positions_from_the_learned_potential_A": [[-4.14, 5.46, 8.13], [-2.07, 4.08, 7.47], [-2.07, 2.95, 9.65], [-4.14, 1.6, 9.72], [-4.14, 5.88, 11.81], [-2.07, 4.27, 11.78], [-2.07, 2.95, 13.86], [-4.14, 1.6, 13.86], [-4.14, 0.0, 15.93], [-2.07, 4.3, 15.93], [-2.07, 2.95, 18.0], [-4.14, 1.6, 18.0], [-4.14, 0.0, 20.07], [-2.07, 4.3, 20.07], [-2.07, 2.95, 22.14], [-4.14, 1.6, 22.14], [-4.14, 0.0, 24.21], [-2.07, 4.3, 24.21], [-2.08, 2.93, 26.25], [-4.16, 1.61, 26.29], [-4.16, 0.06, 28.4], [-2.12, 4.37, 28.25], [-2.17, 3.13, 30.33], [-3.98, 1.45, 30.65], [-0.0, 5.46, 8.13], [-6.21, 4.08, 7.47], [-6.21, 2.95, 9.65], [-8.28, 1.6, 9.72], [-8.28, 5.88, 11.81], [-6.21, 4.27, 11.78], [-6.21, 2.95, 13.86], [0.0, 1.6, 13.86], [0.0, 0.0, 15.93], [-6.21, 4.3, 15.93], [-6.21, 2.95, 18.0], [0.0, 1.6, 18.0], [0.0, 0.0, 20.07], [-6.21, 4.3, 20.07], [-6.21, 2.95, 22.14], [0.0, 1.6, 22.14], [0.0, 0.0, 24.21], [-6.21, 4.3, 24.21], [-6.21, 2.96, 26.26], [-8.27, 1.6, 26.3], [-8.23, 5.81, 28.32], [-6.15, 4.23, 28.38], [-6.11, 2.76, 30.41], [-0.1, 1.78, 30.21], [-4.47, 1.09, 42.93], [-4.36, 4.42, 42.35], [-6.69, 5.59, 41.86], [-6.03, 2.66, 41.01], [-4.32, 0.69, 40.48], [-7.66, 0.76, 39.72], [-6.03, 4.64, 39.33], [-5.19, 1.71, 38.31], [-3.46, 5.66, 38.03], [-6.83, 5.67, 37.08], [-5.03, 3.78, 36.78], [-4.16, 0.81, 35.76], [-6.68, 1.71, 35.39], [-6.0, 4.63, 34.61], [-0.02, 5.69, 34.25], [-3.4, 5.82, 33.05], [-5.75, 1.0, 32.79], [-5.44, 4.36, 32.21], [-0.33, 4.04, 42.93], [-0.22, 1.47, 42.35], [-2.55, 2.64, 41.86], [-1.89, 5.61, 41.01], [-0.18, 3.64, 40.48], [-3.52, 3.71, 39.72], [-1.89, 1.69, 39.33], [-1.05, 4.66, 38.31], [-7.6, 2.71, 38.03], [-2.66, 2.74, 37.06], [-0.95, 0.82, 36.68], [-0.11, 3.67, 35.79], [-2.56, 4.69, 35.31], [-1.77, 1.81, 34.25], [-4.21, 2.8, 34.2], [-7.55, 2.7, 33.15], [-1.56, 3.94, 32.64], [-1.01, 0.56, 32.08]], "relaxed_positions_A": [[-4.14, 5.46, 8.13], [-2.07, 4.08, 7.47], [-2.07, 2.95, 9.65], [-4.14, 1.6, 9.72], [-4.14, 5.88, 11.81], [-2.07, 4.27, 11.78], [-2.07, 2.95, 13.86], [-4.14, 1.6, 13.86], [-4.14, 0.0, 15.93], [-2.07, 4.3, 15.93], [-2.07, 2.95, 18.0], [-4.14, 1.6, 18.0], [-4.14, 0.0, 20.07], [-2.07, 4.3, 20.07], [-2.07, 2.95, 22.14], [-4.14, 1.6, 22.14], [-4.14, 0.0, 24.21], [-2.07, 4.3, 24.21], [-2.09, 2.92, 26.26], [-4.16, 1.58, 26.3], [-4.18, 0.07, 28.44], [-2.14, 4.37, 28.24], [-2.15, 3.11, 30.31], [-3.98, 1.48, 30.67], [-0.0, 5.46, 8.13], [-6.21, 4.08, 7.47], [-6.21, 2.95, 9.65], [-8.28, 1.6, 9.72], [-8.28, 5.88, 11.81], [-6.21, 4.27, 11.78], [-6.21, 2.95, 13.86], [0.0, 1.6, 13.86], [0.0, 0.0, 15.93], [-6.21, 4.3, 15.93], [-6.21, 2.95, 18.0], [0.0, 1.6, 18.0], [0.0, 0.0, 20.07], [-6.21, 4.3, 20.07], [-6.21, 2.95, 22.14], [0.0, 1.6, 22.14], [0.0, 0.0, 24.21], [-6.21, 4.3, 24.21], [-6.2, 2.96, 26.27], [-8.27, 1.59, 26.29], [-8.23, 5.77, 28.29], [-6.15, 4.2, 28.41], [-6.15, 2.72, 30.46], [-0.12, 1.72, 30.18], [-4.41, 1.12, 42.95], [-4.29, 4.45, 42.37], [-6.63, 5.62, 41.88], [-5.97, 2.69, 41.03], [-4.26, 0.72, 40.51], [-7.6, 0.79, 39.74], [-5.97, 4.67, 39.35], [-5.13, 1.74, 38.33], [-3.4, 5.69, 38.05], [-6.79, 5.69, 37.08], [-4.99, 3.81, 36.76], [-4.19, 0.82, 35.78], [-6.67, 1.76, 35.42], [-6.03, 4.66, 34.59], [-0.01, 5.75, 34.27], [-3.42, 5.85, 33.03], [-5.82, 0.96, 32.84], [-5.36, 4.32, 32.19], [-0.27, 4.07, 42.95], [-0.15, 1.5, 42.37], [-2.49, 2.67, 41.88], [-1.83, 5.64, 41.03], [-0.12, 3.67, 40.51], [-3.46, 3.74, 39.74], [-1.83, 1.72, 39.35], [-0.99, 4.69, 38.33], [-7.54, 2.74, 38.05], [-2.63, 2.76, 37.05], [-0.93, 0.83, 36.7], [-0.13, 3.7, 35.81], [-2.55, 4.74, 35.32], [-1.8, 1.85, 34.3], [-4.21, 2.81, 34.21], [-7.56, 2.72, 33.18], [-1.56, 3.96, 32.61], [-1.03, 0.57, 32.09]], "largest_force_eV_per_A": 0.046}, "run_times": ["structure search with the learned potential PET-MAD and D3 (84 atoms): 192 s on 16 vCPUs (AMD EPYC).", "r²SCAN+rVV10 potentials and edges of a bulk crystal in our DFT code (4 atoms): 4 s on 16 vCPUs (AMD EPYC).", "HSE06 band edges of a bulk crystal in our DFT code (4 atoms): 7 s on 16 vCPUs (AMD EPYC).", "r²SCAN+rVV10 relaxation of a slab in our DFT code, 5 runs (36 to 84 atoms): 30 to 284 s each on 16 vCPUs (Intel Xeon).", "r²SCAN+rVV10 single point of a slab in our DFT code, 5 runs (36 to 84 atoms): 42 to 331 s each on 16 vCPUs (Intel Xeon)."]}